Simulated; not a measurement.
{"formula": "Pd8Au2In", "space_group": "C2/m", "property": "orbital make-up of the electronic states", "method": {"name": "r²SCAN, with Löwdin's projections of the states", "program": "our DFT code", "known_error": "In our tests on 61 crystals, our DFT code and VASP agreed within 0.05 eV on a centre and 1 point on a share nine times in ten, but another choice of orbitals often changes a share by 10 to 60% of itself, and typically moves a centre by 0.1 eV, or by 0.3 for an early metal's d and 0.7 for a metal's p."}, "notes": ["Our DFT code projects the states on free atoms' orbitals, made orthogonal by Löwdin's method, and our own script averages over energy, so counts and shares are approximate.", "A shell's centre is the mean energy of the middle 80% of its filled states, over all its element's atoms, and its marks are the means around their 10% and 90% points. Its count includes its share of the bonds, so a formally empty shell has one too.", "Energies are from the Fermi level, and states are counted down to −12 eV, or −17 for In 5s and In 5p. A shell may have gaps between its marks, so its centre is a mean and needn't be a level. Weight in a distant band can pull a mark far out, and the centre too.", "Densities of states are of both spins, and are converged to about 5%, except beside narrow peaks and in dips. Those at the Fermi level are averaged over about 0.1 eV, so beside a steep edge they take in its tail.", "The rest of the states lies in shells that aren't named, such as most elements' outer s, or in no orbital, as between the atoms. Most metals' empty p shells aren't projected on, so their neighbours' counts and shares take in part of that weight.", "These states are calculated without spin–orbit coupling, which would split Au 5d and In 5p."], "values": {"filled_shells": {"Pd 4d": {"electrons_per_atom": 9.4, "centre_eV": -2.28, "lower_mark_eV": -4.5, "upper_mark_eV": -0.5}, "Au 5d": {"electrons_per_atom": 9.7, "centre_eV": -3.95, "lower_mark_eV": -5.4, "upper_mark_eV": -1.3}, "In 5s": {"electrons_per_atom": 1.1, "centre_eV": -6.32, "lower_mark_eV": -7.7, "upper_mark_eV": -1.9}, "In 5p": {"electrons_per_atom": 1.9, "centre_eV": -3.62, "lower_mark_eV": -5.5, "upper_mark_eV": -1.3}}, "states_at_the_fermi_level_per_eV_per_atom": 0.8, "mean_states_per_eV_per_atom_in_ranges_from_the_fermi_level": {"−1.5 to 0 eV": 1.72, "−0.3 to 0 eV": 1.4, "0 to 0.3 eV": 0.45, "0 to 1.5 eV": 0.32}, "shares_at_the_fermi_level_percent": {"Pd 4d": 85, "Au 5d": 5, "In 5p": 2, "In 5s": 1, "the rest": 7}, "states_at_the_fermi_level_per_eV_per_atom_of_its_element": {"Pd 4d": 0.94, "Au 5d": 0.22, "In 5s": 0.071, "In 5p": 0.16}}, "structure": {"cell": {"a": 14.271, "b": 3.979, "c": 6.352, "beta": 106.26}, "sites": [["Pd", "4i", 0.089, 0, 0.453], ["Pd", "4i", 0.1811, 0, 0.9087], ["Pd", "4i", 0.3648, 0, 0.8211], ["Pd", "4i", 0.4547, 0, 0.2741], ["Au", "4i", 0.2737, 0, 0.3613], ["In", "2a", 0, 0, 0]], "relaxed_in": "r²SCAN", "starting_structure": "a guess, made by putting other elements into another crystal's structure, and relaxing or resizing it with learned potentials"}, "ground_state": {"method": "r²SCAN", "program": "our DFT code", "energy_above_hull_meV_per_atom": 0, "magnetic_order": "none"}, "notes_on_the_results": {"notes": ["Within 1.5 eV of the Fermi level the density of states, per eV and atom and averaged over about 0.1 eV, is highest (1.87) at −1.30 eV. Within 1.5 eV of the Fermi level it is lowest (0.25) at +0.90 eV."]}, "run_times": {"this_property": ["Our DFT code, r²SCAN single point with density of states (11 atoms, 486 k-points, 3,179-point k-mesh for the density of states): 94 s on 16 vCPUs (AMD EPYC)."]}}